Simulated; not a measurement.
{"formula": "Ti4RuS8", "space_group": "C2/m", "property": "Bader charges", "method": {"name": "r²SCAN, with Bader's analysis of the density", "program": "our DFT code", "known_error": "In our tests on over 100 crystals, our DFT code's and VASP's mean charges of an element differed by 0.01 e in the median, and by about 0.3 e at most, in perchlorates, where our DFT code's match a calculation with all the electrons."}, "notes": ["A Bader charge is not an oxidation state: in a salt it's usually smaller, and in an alloy it also counts how the atoms share the space.", "Our own script averages the atoms' charges, and gives any maximum of the density on a bond between two like atoms of a non-metal or metalloid to those atoms.", "Electrons between the atoms, as in an electride, count as an atom's unless the density has a maximum there."], "structure": {"cell": {"a": 11.332, "b": 6.842, "c": 8.113, "beta": 133.47}, "sites": [["Ti", "4g", 0, 0.263, 0], ["Ti", "4i", 0.262, 0, 0.5078], ["Ru", "2c", 0, 0, 0.5], ["S", "4i", 0.0316, 0, 0.825], ["S", "4i", 0.4532, 0, 0.1663], ["S", "8j", 0.2054, 0.244, 0.6678]], "relaxed_in": "r²SCAN", "starting_structure": "a guess, made by putting other elements into another crystal's structure, and relaxing or resizing it with learned potentials"}, "values": {"mean_charges_e": {"Ti": 1.77, "Ru": 0.69, "S": -0.97}, "mean_basin_volumes_Å3": {"Ti": 8.9, "Ru": 14.0, "S": 22.3}}, "ground_state": {"method": "r²SCAN", "program": "our DFT code", "energy_above_hull_meV_per_atom": 0, "magnetic_order": "none"}, "run_times": {"this_property": ["Our DFT code, r²SCAN single point with Bader charges (13 atoms, 360 k-points): 16 s on 16 vCPUs (AMD EPYC)."]}}